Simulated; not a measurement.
{"step": "CH3CCHCCH3* → CH3CCHCCH2* + H*", "face": "NiAl(110)", "method": "r²SCAN+rVV10 single points in two plane-wave PAW programs, our DFT code and VASP 6.6.1 (at 600 eV, mostly on its GW or hard potentials, with real-space projectors and from a rough start in RPBE), on a saddle and the minima on its two sides, as rev-vdW-DF2 made them from a learned potential's path. They share the slab of 64 atoms, the k-mesh and the smearing. Both values are without spin, so that they can be compared. rev-vdW-DF2 found no moment at the saddle, though r²SCAN may have a lower, magnetic state. The minima needn't be the lowest states of the reactants and products, and a star marks what is adsorbed. This tests the programs, and says nothing of the functional's own error.", "bonded": {"before": "C to 1 Al and 1 Ni (×2); C to 1 Ni", "top": "C to 1 Al and 1 Ni (×2); C to 1 Ni (×2); H to 1 Ni", "after": "C to 1 Al and 1 Ni (×2); C to 1 Ni (×2); H to 1 Al and 2 Ni"}, "top_above_the_minimum_before_it_eV": {"our DFT code": 0.45, "VASP": 0.446, "difference": "0.004 eV, 0.9% of their mean size"}, "top_above_the_minimum_after_it_eV": {"our DFT code": 0.415, "VASP": 0.416, "difference": "0.001 eV, 0.2% of their mean size"}, "run_times": ["r²SCAN+rVV10 single point on a slab in our DFT code, with a search for lower electronic states, 3 runs (76 atoms): 117 to 184 s each on 16 vCPUs (AMD EPYC)."]}